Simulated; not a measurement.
{"formula": "Cs3ScF6", "space_group": "P2_1/c", "property": "Bader charges", "method": {"name": "r²SCAN, with Bader's analysis of the density", "program": "our DFT code", "known_error": "In our tests on over 100 crystals, our DFT code's and VASP's mean charges of an element differed by 0.01 e in the median, and by about 0.3 e at most, in perchlorates, where our DFT code's match a calculation with all the electrons."}, "notes": ["A Bader charge is not an oxidation state: in a salt it's usually smaller, and in an alloy it also counts how the atoms share the space.", "Our own script averages the atoms' charges, and gives any maximum of the density on a bond between two like atoms of a non-metal or metalloid to those atoms.", "The remaining notes are on the crystal's structure and ground state.", "The gap of a halide in r²SCAN is typically 25 to 35% too narrow, by our tests."], "structure": {"cell": {"a": 6.819, "b": 6.786, "c": 11.867, "beta": 126.41}, "sites": [["Cs", "2a", 0, 0, 0], ["Cs", "4e", 0.2437, 0.0271, 0.7524], ["Sc", "2d", 0.5, 0, 0.5], ["F", "4e", 0.2327, 0.1848, 0.4601], ["F", "4e", 0.2742, 0.7675, 0.449], ["F", "4e", 0.3781, 0.0263, 0.298]], "relaxed_in": "r²SCAN", "starting_structure": "a guess, made by putting other elements into a known structure and scaling its cell"}, "values": {"mean_charges_e": {"Cs": 0.92, "Sc": 2.23, "F": -0.83}, "mean_basin_volumes_Å3": {"Cs": 36.2, "Sc": 8.1, "F": 17.4}}, "ground_state": {"method": "r²SCAN", "program": "our DFT code", "energy_above_hull_meV_per_atom": 0, "magnetic_order": "none"}, "run_times": {"this_property": ["Our DFT code, r²SCAN single point with Bader charges (20 atoms, 96 k-points): 8 s on 16 vCPUs (AMD EPYC)."]}}